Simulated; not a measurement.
{"series": "Thermal ALD on hexagonal MoSi₂(10-11) from MoH2Cp2", "what_changes": "the co-reactant", "about": "These values are gathered from the members' own records, and the series may have further members that aren't given here. A pair of members is compared in the methods that have both. The methods disagree on it if two put it in opposite orders, each by more than any stated margin, and it's otherwise too close to tell if one is within that margin. Signs are counted likewise. A percentage is null where the mean size is within the margin. Agreement between methods doesn't show that they're right.", "quantities": [{"quantity": "the width of the film's window of self-limited growth up to 400 °C, in K (25 for each temperature in it)", "methods_and_checks": ["Our own mean-field simulations of thermal ALD on one face of the film, every 25 °C from 50 to 650 °C, with rate constants from plane-wave DFT: rev-vdW-DF2's structures and vibrations, and each functional's single points. Doses are 10 Pa of the precursor for 2 s and 100 Pa of each co-reactant for 10 s. optB88-vdW is close kin to rev-vdW-DF2, and RPBE has no dispersion, which can give a molecule a false barrier to landing. The model has only the film's own surface and buries free carbon only where a quantity says so, so it can miss the decomposition that ends a real window. It assumes that by-products never return, so that an uphill cycle can run, that a dose of Si or B limits itself, and that just one layer of a compound film can react in a cycle, and mixes freely. It also assumes that H and a co-reactant's own species don't crowd the precursor's, though in DFT's layers they do. Many windows rest on that, so a note gives rev-vdW-DF2's value with shared crowding where it differs. Each cycle has its own list of steps, whose choice can change a carbon-bearing precursor's growth hundreds of times, and decide whether there is any. A full layer can jam, since a step's products need their whole size in it, which can give a false lack of growth. Growth can be very sensitive to those sizes: making one residue 7% smaller cut one cycle's a hundredfold, and giving fragments that differ only in H their own sizes, in place of one, moved some onsets by over 200 K, in several functionals alike. Growth counts as the film's where it's near its composition, the precursor doesn't go on depositing with its residues, and no one foreign solid stays favoured, with over one atom a nm² of its foreign elements on the face, through all the doses (in unlimited growth, the precursor's) of the last cycle, or of most of the last ones where they swing. One usually is after some dose, so a real film may be impure. Growth doesn't count as self-limited where a longer dose of the precursor, or of a co-reactant with Al or Zn, was found to raise the deposit steeply, to several layers. All four functionals put every checked deposition from a halide, a carbonyl or RuO4 too far uphill, by about half of its enthalpy's mean size, so a lack of growth, or etching, may be false even where they agree. This model missed our pass mark against published processes (70% of each outcome right, and temperatures within 50 K, better than guessing their median and 75% in order). So did an earlier version, whose cases guided its changes. It ran at its own doses, on flat faces, and is fitted to no case, but wasn't built blind to any. Growth counted, self-limited or not, at any temperature that the paper tried, unless one foreign solid stayed favoured. The figures are rev-vdW-DF2's. Its new cases are too few for a pass. Of 6 processes that grew the metal, it grew it in 3, but all of those are just old cases with one more dose. In 6 that grew an oxide or a nitride, it grew no metal, but nothing else either. For 7 precursors, its temperatures of decomposition were a mean 219 K from the published ones (42% of the absolute temperature; +162 K with its sign), or 120 K (23%; +40 K) if their carbon can become graphite, against 85 K for guessing their median. Many of the published ones are only upper bounds, and one is disputed. On the old cases, which are no test of the changes, it grew the metal in 19 of the 24 that did (RPBE in 4, and rev-vdW-DF2 in 2 if every adsorbate crowds every other), and wrongly in 3 of the 11 that didn't. It was off by 78 K (16%; +58 K) in 18 lowest reported temperatures of growth, against 47 K for guessing, and by 267 K (50%; +255 K) in 8 of decomposition, or 126 K (24%; +37 K) with graphite, against 86 K. Temperatures outside 50 to 650 °C count as those ends, and without graphite 9 of the 15 precursors didn't decompose below 650 °C. Most of the processes that grew the metal burn the ligands of Ru, Rh or Ir, and none confirms the model's growth from a chloride, or of a silicide or an aluminide. The model also missed our pass mark on published processes for Co, Cu, Ni, Pt, W and four nitrides, with no silicide or aluminide among them. They were listed beforehand, but the model was then changed after runs on closely related cycles, and a few weren't calculated. In rev-vdW-DF2 it grew the metal in 13 of 15 that did (7 if every adsorbate crowds every other, and 4 in RPBE), though two of those were only a Cu precursor's own decomposition. The count stayed at 13 until more of nitrogen's steps were added, which made it 14, but that came after these results had been seen, so the gain is no test. It grew the metal in just 2 of 12 more that had been set aside as poorer tests. It grew a conducting nitride in 2 of 10 that did, and only from 450 °C. Of 28 that gave an oxide, another nitride or nothing, it wrongly grew the conductor in 11 (4 with that crowding), and nothing in 14. With O₂ or O₃ as the only co-reactant, all 12 processes of Co, Cu, Ni and W really gave oxides, but it gave the metal in 7. It was off by a mean 122 K (23% of the absolute temperature; +89 K with its sign) in 11 lowest reported temperatures of growth, most of all on the nitrides, against 79 K for guessing their median. In 11 temperatures of decomposition, many only bounds and none on Cu or Ni, it was off by 264 K (51%; +264 K), or 135 K (26%; +84 K) with graphite, against 66 K. Those figures count as 650 °C the 2 that didn't grow below that, and the 7 that didn't decompose (1 with graphite)."], "members": [{"member": "Si2Cl6 and then H2", "note": "Any metal from the precursor by itself grows at this compound face's rates, though it would soon cover the face, so such growth may be false. The precursor's carbon has no sink in the model's main runs, so any that stays shuts the face, and limits the growth by assumption. A lack of deposition by the precursor alone, or a window's upper end, is therefore no sign that it's stable. In the other limit, if its carbon can also become graphite with no barrier, which may be too easy, the precursor alone first goes on depositing at 450 °C in rev-vdW-DF2. Only bare C atoms and chains become graphite, so any other fragments can jam the face, and delay that by over 100 K.", "rev-vdW-DF2": 0.0, "r²SCAN+rVV10": 0.0, "optB88-vdW": 0.0, "RPBE": 0.0}, {"member": "Si2H6", "note": "Any metal from the precursor by itself grows at this compound face's rates, though it would soon cover the face, so such growth may be false. The precursor's carbon has no sink in the model's main runs, so any that stays shuts the face, and limits the growth by assumption. A lack of deposition by the precursor alone, or a window's upper end, is therefore no sign that it's stable. In the other limit, if its carbon can also become graphite with no barrier, which may be too easy, the precursor alone first goes on depositing at 450 °C in rev-vdW-DF2. Only bare C atoms and chains become graphite, so any other fragments can jam the face, and delay that by over 100 K. Near or below the simulated amounts of Mo(Cp)*, DFT's layers rebuild the face or react, so their saturation is unsure, and a real face may go on reacting.", "rev-vdW-DF2": 0.0, "r²SCAN+rVV10": 0.0, "optB88-vdW": 0.0, "RPBE": 0.0}, {"member": "Si3H8", "note": "Any metal from the precursor by itself grows at this compound face's rates, though it would soon cover the face, so such growth may be false. The precursor's carbon has no sink in the model's main runs, so any that stays shuts the face, and limits the growth by assumption. A lack of deposition by the precursor alone, or a window's upper end, is therefore no sign that it's stable. In the other limit, if its carbon can also become graphite with no barrier, which may be too easy, the precursor alone first goes on depositing at 450 °C in rev-vdW-DF2. Only bare C atoms and chains become graphite, so any other fragments can jam the face, and delay that by over 100 K. Near or below the simulated amounts of Mo(Cp)*, DFT's layers rebuild the face or react, so their saturation is unsure, and a real face may go on reacting.", "rev-vdW-DF2": 0.0, "r²SCAN+rVV10": 0.0, "optB88-vdW": 0.0, "RPBE": 0.0}, {"member": "SiCl4 and then H2", "note": "Any metal from the precursor by itself grows at this compound face's rates, though it would soon cover the face, so such growth may be false. The precursor's carbon has no sink in the model's main runs, so any that stays shuts the face, and limits the growth by assumption. A lack of deposition by the precursor alone, or a window's upper end, is therefore no sign that it's stable. In the other limit, if its carbon can also become graphite with no barrier, which may be too easy, the precursor alone first goes on depositing at 450 °C in rev-vdW-DF2. Only bare C atoms and chains become graphite, so any other fragments can jam the face, and delay that by over 100 K.", "rev-vdW-DF2": 0.0, "r²SCAN+rVV10": 0.0, "optB88-vdW": 0.0, "RPBE": 0.0}, {"member": "SiH2I2", "note": "Any metal from the precursor by itself grows at this compound face's rates, though it would soon cover the face, so such growth may be false. The precursor's carbon has no sink in the model's main runs, so any that stays shuts the face, and limits the growth by assumption. A lack of deposition by the precursor alone, or a window's upper end, is therefore no sign that it's stable. In the other limit, if its carbon can also become graphite with no barrier, which may be too easy, the precursor alone first goes on depositing at 450 °C in rev-vdW-DF2. Only bare C atoms and chains become graphite, so any other fragments can jam the face, and delay that by over 100 K. Near or below the simulated amounts of I*, DFT's layers rebuild the face or react, so their saturation is unsure, and a real face may go on reacting.", "rev-vdW-DF2": 0.0, "r²SCAN+rVV10": 0.0, "optB88-vdW": 0.0, "RPBE": 0.0}, {"member": "SiH3CH3", "note": "Any metal from the precursor by itself grows at this compound face's rates, though it would soon cover the face, so such growth may be false. The precursor's carbon has no sink in the model's main runs, so any that stays shuts the face, and limits the growth by assumption. A lack of deposition by the precursor alone, or a window's upper end, is therefore no sign that it's stable. In the other limit, if its carbon can also become graphite with no barrier, which may be too easy, the precursor alone first goes on depositing at 450 °C in rev-vdW-DF2. Only bare C atoms and chains become graphite, so any other fragments can jam the face, and delay that by over 100 K. Near or below the simulated amounts of Mo(Cp)*, DFT's layers rebuild the face or react, so their saturation is unsure, and a real face may go on reacting.", "rev-vdW-DF2": 0.0, "r²SCAN+rVV10": 0.0, "optB88-vdW": 0.0, "RPBE": 0.0}, {"member": "SiH3Cl", "note": "Any metal from the precursor by itself grows at this compound face's rates, though it would soon cover the face, so such growth may be false. The precursor's carbon has no sink in the model's main runs, so any that stays shuts the face, and limits the growth by assumption. A lack of deposition by the precursor alone, or a window's upper end, is therefore no sign that it's stable. In the other limit, if its carbon can also become graphite with no barrier, which may be too easy, the precursor alone first goes on depositing at 450 °C in rev-vdW-DF2. Only bare C atoms and chains become graphite, so any other fragments can jam the face, and delay that by over 100 K. ", "rev-vdW-DF2": 0.0, "r²SCAN+rVV10": 0.0, "optB88-vdW": 0.0, "RPBE": 0.0}, {"member": "SiH3N(CH3)2", "note": "Any metal from the precursor by itself grows at this compound face's rates, though it would soon cover the face, so such growth may be false. The precursor's carbon has no sink in the model's main runs, so any that stays shuts the face, and limits the growth by assumption. A lack of deposition by the precursor alone, or a window's upper end, is therefore no sign that it's stable. In the other limit, if its carbon can also become graphite with no barrier, which may be too easy, the precursor alone first goes on depositing at 450 °C in rev-vdW-DF2. Only bare C atoms and chains become graphite, so any other fragments can jam the face, and delay that by over 100 K. Near or below the simulated amounts of Mo(Cp)*, DFT's layers rebuild the face or react, so their saturation is unsure, and a real face may go on reacting.", "rev-vdW-DF2": 0.0, "r²SCAN+rVV10": 0.0, "optB88-vdW": 0.0, "RPBE": 0.0}, {"member": "SiH4", "note": "Any metal from the precursor by itself grows at this compound face's rates, though it would soon cover the face, so such growth may be false. The precursor's carbon has no sink in the model's main runs, so any that stays shuts the face, and limits the growth by assumption. A lack of deposition by the precursor alone, or a window's upper end, is therefore no sign that it's stable. In the other limit, if its carbon can also become graphite with no barrier, which may be too easy, the precursor alone first goes on depositing at 450 °C in rev-vdW-DF2. Only bare C atoms and chains become graphite, so any other fragments can jam the face, and delay that by over 100 K. Near or below the simulated amounts of Mo(Cp)*, DFT's layers rebuild the face or react, so their saturation is unsure, and a real face may go on reacting.", "rev-vdW-DF2": 0.0, "r²SCAN+rVV10": 0.0, "optB88-vdW": 0.0, "RPBE": 0.0}, {"member": "SiH4 and then H2", "note": "Any metal from the precursor by itself grows at this compound face's rates, though it would soon cover the face, so such growth may be false. The precursor's carbon has no sink in the model's main runs, so any that stays shuts the face, and limits the growth by assumption. A lack of deposition by the precursor alone, or a window's upper end, is therefore no sign that it's stable. In the other limit, if its carbon can also become graphite with no barrier, which may be too easy, the precursor alone first goes on depositing at 450 °C in rev-vdW-DF2. Only bare C atoms and chains become graphite, so any other fragments can jam the face, and delay that by over 100 K.", "rev-vdW-DF2": 0.0, "r²SCAN+rVV10": 0.0, "optB88-vdW": 0.0, "RPBE": 0.0}, {"member": "SiHCl3 and then H2", "note": "Any metal from the precursor by itself grows at this compound face's rates, though it would soon cover the face, so such growth may be false. The precursor's carbon has no sink in the model's main runs, so any that stays shuts the face, and limits the growth by assumption. A lack of deposition by the precursor alone, or a window's upper end, is therefore no sign that it's stable. In the other limit, if its carbon can also become graphite with no barrier, which may be too easy, the precursor alone first goes on depositing at 450 °C in rev-vdW-DF2. Only bare C atoms and chains become graphite, so any other fragments can jam the face, and delay that by over 100 K. ", "rev-vdW-DF2": 0.0, "r²SCAN+rVV10": 0.0, "optB88-vdW": 0.0, "RPBE": 0.0}], "agreement": {"margin": 25.0, "all methods but RPBE": {"on_each_member's_sign": {"agree": 0, "disagree": 0, "too_close_to_tell": 11}, "on_each_pair's_order": {"agree": 0, "disagree": 0, "too_close_to_tell": 55}}, "all methods": {"on_each_member's_sign": {"agree": 0, "disagree": 0, "too_close_to_tell": 11}, "on_each_pair's_order": {"agree": 0, "disagree": 0, "too_close_to_tell": 55}}, "r²SCAN+rVV10 against rev-vdW-DF2": {"on_each_member's_sign": {"agree": 0, "disagree": 0, "too_close_to_tell": 11}, "on_each_pair's_order": {"agree": 0, "disagree": 0, "too_close_to_tell": 55}, "mean_difference": 0.0, "mean_absolute_difference_as_percent_of_the_mean_size": null, "mean_absolute_difference_in_changes_between_members_as_percent_of_their_mean_size": null}, "optB88-vdW against rev-vdW-DF2": {"on_each_member's_sign": {"agree": 0, "disagree": 0, "too_close_to_tell": 11}, "on_each_pair's_order": {"agree": 0, "disagree": 0, "too_close_to_tell": 55}, "mean_difference": 0.0, "mean_absolute_difference_as_percent_of_the_mean_size": null, "mean_absolute_difference_in_changes_between_members_as_percent_of_their_mean_size": null}, "RPBE against rev-vdW-DF2": {"on_each_member's_sign": {"agree": 0, "disagree": 0, "too_close_to_tell": 11}, "on_each_pair's_order": {"agree": 0, "disagree": 0, "too_close_to_tell": 55}, "mean_difference": 0.0, "mean_absolute_difference_as_percent_of_the_mean_size": null, "mean_absolute_difference_in_changes_between_members_as_percent_of_their_mean_size": null}}}]}